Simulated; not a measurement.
{"formula": "SrNb10SiO19", "space_group": "P6_3", "property": "effective masses", "method": {"name": "r²SCAN without spin–orbit coupling or phonons, as the bare bands' conductivity masses, averaged over each edge's carriers at 300 K", "program": "The DFT code and BoltzTraP2 26.3.1"}, "notes": ["A carrier's mass is the harmonic mean over directions.", "The distance to the next band is the least at one k-point, among the states within 0.1 eV of the edge.", "The masses are averaged over magnetic domains.", "The moments are held in their order, which a real crystal may have lost at 300 K. Another order, even of nearly the same energy, can halve or double a heavy mass.", "The remaining notes are on the crystal's structure and ground state.", "r²SCAN can choose the wrong magnetic order, or give one to a crystal that really has none."], "caution": "Some of these results are doubtful; see the notes after them.", "values": {"electron_mass_mₑ": 9.4, "electron_masses_by_direction_mₑ": {"in the ab plane": 12, "along c": 6.5}, "electron_density_of_states_mass_mₑ": 6.9, "effective_density_of_conduction_states_at_300_K_per_cm3": 4.5e+20, "distance_to_the_next_conduction_band_of_its_spin_eV": 0.0, "hole_mass_mₑ": 8.1, "hole_masses_by_direction_mₑ": {"in the ab plane": 8.1, "along c": 8.1}, "hole_density_of_states_mass_mₑ": 8.1, "effective_density_of_valence_states_at_300_K_per_cm3": 5.8e+20, "distance_to_the_next_valence_band_of_its_spin_eV": 0.0}, "structure": {"cell": {"a": 7.748, "c": 14.486}, "sites": [["Sr", "2b", "1/3", "2/3", 0.0033], ["Nb", "2b", "1/3", "2/3", 0.2708], ["Nb", "6c", 0.0474, 0.8194, 0.4316], ["Nb", "6c", 0.1142, 0.6394, 0.7656], ["Nb", "6c", 0.1352, 0.4501, 0.6041], ["Si", "2a", 0, 0, 0.2144], ["O", "2a", 0, 0, 0.3282], ["O", "6c", 0.0543, 0.7893, 0.0048], ["O", "6c", 0.0794, 0.8511, 0.6843], ["O", "6c", 0.0936, 0.6416, 0.5228], ["O", "6c", 0.1007, 0.5923, 0.1841], ["O", "6c", 0.1353, 0.4383, 0.8534], ["O", "6c", 0.1596, 0.4238, 0.3416]], "relaxed_in": "r²SCAN", "starting_structure": "a guess, made by putting other elements into another crystal's structure, and relaxing or resizing it with learned potentials"}, "ground_state": {"method": "r²SCAN", "program": "dft", "energy_above_hull_meV_per_atom": 0, "magnetic_order": "antiferromagnetic"}, "notes_on_the_results": {"notes": ["The gap of these bands, 0.56 eV, is well under HSE06's, 1.18, but HSE06 can overstate the gaps of such compounds, so either may be the nearer.", "The real crystal may be a metal, without these band edges.", "The magnetic cell is twice as large as the crystal's primitive cell. That folds the bands, so the next band can be the same one, brought from another wavevector.", "The remaining notes are on the crystal's structure and ground state.", "Where a spin is spread over several atoms, as here, the gap in r²SCAN was typically about half of HSE06's in our tests."], "on_the_method": {"known_error": "We have no test on magnets or on bands as narrow as its electrons' and holes', whose masses depend strongly on the functional, and whose real carriers often hop as small polarons."}}, "run_times": {"this_property": ["r²SCAN single point with band energies, 9 runs (124 atoms, 54 k-points, spin-polarised): from 6.3 min (bands at 1 k-point) to 37 min (bands at 160 k-points) on 16 vCPUs (AMD EPYC), summing to 3.8 h.", "BoltzTraP2, band interpolation and Boltzmann transport (124 atoms, 28 bands, 348 irreducible k-points): 5 s on 4 vCPUs (AMD EPYC).", "Together these used 61 vCPU-hours."]}}